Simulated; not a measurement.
{"formula": "Rb2Zr6O13", "space_group": "C2/m", "property": "orbital make-up of the electronic states", "method": {"name": "r²SCAN, with Löwdin's projections of the states", "program": "our DFT code", "known_error": "In our tests on 61 crystals, our DFT code and VASP agreed within 0.05 eV on a centre and 1 point on a share nine times in ten, but another choice of orbitals often changes a share by 10 to 60% of itself, and typically moves a centre by 0.1 eV, or by 0.3 for an early metal's d and 0.7 for a metal's p."}, "notes": ["Our DFT code projects the states on free atoms' orbitals, made orthogonal by Löwdin's method, and our own script averages over energy, so counts and shares are approximate.", "A shell's centre is the mean energy of the middle 80% of its filled states, over all its element's atoms, and its marks are the means around their 10% and 90% points. Its count includes its share of the bonds, so a formally empty shell has one too.", "What a shell has below the lowest energy that is counted, as in the 2s bands of N, O and F, is left out, so its count can be short.", "Energies are from the valence-band top, and states are counted down to −12 eV, or −17 for Rb 4p. A shell may have gaps between its marks, so its centre is a mean and needn't be a level. Weight in a distant band can pull a mark far out, and the centre too.", "The shares of the highest filled and the lowest empty state are means over any states that are degenerate with them. Those within 0.3 eV can differ, since a flatter band nearby can outweigh that state.", "The rest of the states lies in shells that aren't named, such as most elements' outer s, or in no orbital, as between the atoms. Most metals' empty p shells aren't projected on, so their neighbours' counts and shares take in part of that weight.", "These states are calculated without spin–orbit coupling, which would split Rb 4p.", "The remaining notes are on the crystal's structure and ground state.", "The gap in r²SCAN is typically 20 to 30% too narrow, by our tests."], "structure": {"cell": {"a": 17.059, "b": 4.022, "c": 9.856, "beta": 99.17}, "sites": [["Rb", "4i", 0.4562, 0, 0.2507], ["Zr", "4i", 0.1131, 0, 0.093], ["Zr", "4i", 0.1706, 0, 0.4349], ["Zr", "4i", 0.2319, 0, 0.7767], ["O", "2a", 0, 0, 0], ["O", "4i", 0.0783, 0, 0.2899], ["O", "4i", 0.1376, 0, 0.6185], ["O", "4i", 0.1639, 0, 0.9161], ["O", "4i", 0.2357, 0, 0.2429], ["O", "4i", 0.293, 0, 0.5731], ["O", "4i", 0.3545, 0, 0.8832]], "relaxed_in": "r²SCAN", "starting_structure": "a guess, made by putting other elements into another crystal's structure, and relaxing or resizing it with learned potentials"}, "values": {"filled_shells": {"Rb 4p": {"electrons_per_atom": 6.0, "centre_eV": -8.55, "lower_mark_eV": -8.6, "upper_mark_eV": -8.4}, "Zr 4d": {"electrons_per_atom": 1.8, "centre_eV": -2.6, "lower_mark_eV": -3.8, "upper_mark_eV": -1.0}, "O 2p": {"electrons_per_atom": 4.9, "centre_eV": -1.68, "lower_mark_eV": -3.5, "upper_mark_eV": -0.4}}, "shares_within_0.3_eV_of_the_valence_band_top_percent": {"O 2p": 94, "Zr 4d": 3, "the rest": 2}, "shares_within_0.3_eV_of_the_conduction_band_bottom_percent": {"Zr 4d": 86, "O 2p": 8, "the rest": 6}, "shares_of_the_highest_filled_state_percent": {"O 2p": 94, "Zr 4d": 5, "the rest": 2}, "shares_of_the_lowest_empty_state_percent": {"Zr 4d": 88, "O 2p": 6, "the rest": 6}}, "ground_state": {"method": "r²SCAN", "program": "our DFT code", "energy_above_hull_meV_per_atom": 15, "magnetic_order": "none"}, "notes_on_the_results": {"notes": ["The highest energy at which Rb 4p holds most of the states is −8.29 eV, and the next band begins 4.10 eV above that."]}, "run_times": {"this_property": ["Our DFT code, r²SCAN single point with density of states (21 atoms, 147 k-points, 1,176-point k-mesh for the density of states): 1.8 min on 16 vCPUs (Intel Xeon)."]}}